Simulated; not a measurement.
{"property": "nucleation of a metal on a surface: a small cluster, flat against heaped", "metal": "Co", "atoms": 3, "substrate": "α-cristobalite SiO₂(101) with 4.9 NH₂ per nm²", "series": ["Co clusters on α-cristobalite SiO₂(101) with 4.9 NH₂ per nm², by the number of atoms", "Clusters of 3 atoms on α-cristobalite SiO₂(101) with 4.9 NH₂ per nm², by the metal", "Clusters of 3 Co atoms, by the substrate"], "slab": "The slab was cut from the bulk crystal, with two sheets of tetrahedra. Its lowest layers are held at the bulk's places, and their cut bonds are capped with H. Its top was annealed with the learned potential PET-MAD-S 1.6, and r²SCAN+rVV10 then chose among several forms. Its cell has 120 atoms. Its top sheet keeps the crystal's tilts. So a structure in which the slab's atoms have moved far can count some of that gain as binding.", "method": "Plane-wave PAW DFT, with a dipole correction, a 2×2 k-mesh and 0.03 eV of Gaussian smearing, from which the energies are extrapolated to none. r²SCAN+rVV10 (cutoff 570 eV) chose the structures. PBEsol (510 eV) and rev-vdW-DF2 (510 eV) relaxed those again wherever they give a value, with no wider search. All are on r²SCAN+rVV10's lattice. In the DFT code each final energy had a search for lower electronic states with collinear spins, which doesn't try every magnetic order. There is no spin–orbit, zero-point or thermal term, and no vibrations were calculated. The free atom is in each method's lowest state, which needn't be the real atom's.", "search": "The learned potentials PET-MAD-S v1.6.0 and PET-OMat-S v1.0.0 (with D3) and a third one relaxed 370 random, grown and altered starts, and any that split or came within 4.3 Å of its periodic image was dropped. r²SCAN+rVV10 at 450 eV on a 1×1 k-mesh shifted off Γ began to relax 18 of their low structures, and went on with 8, of which 4 had the full settings. A potential also chose some of the relaxations' steps, but every structure here ends on DFT's own forces (at most 0.06 eV/Å, or 0.08 in the other relaxed methods).", "definitions": "A cluster is heaped if an atom sits on top of others, or stands over 1.2 Å above one and clearly further from the slab, so an upright one counts. Any other is called flat, and can be tilted, puckered or even three-dimensional. Either may be a saddle. One under which a bond of the slab has parted counts apart, as reacted. Reactions, alloying and defects weren't searched for. But for their difference, the energies are of the lower of flat and heaped, and a positive binding is a gain.", "known_errors": "This method missed our own marks against measurements. In r²SCAN+rVV10, dimers' binding on metals had a median error of 47% (0.09 eV; always guessing the measured median gives 34%), too strong in 6 of 14, with the right sign in 10 of 11 changes over 0.1 eV. Lone atoms' binding, nearly all on metals, had a median error of 26% (0.53 eV; always guessing the measured median gives 15%), too strong in 21 of 26, with the right sign in 48 of 62 changes over 0.1 eV. Whether the flat cluster of six is the lower gave the observed wetting in 50 of 59 pairs, and wrongly said 'wets' in 9 and 'does not wet' in 0, while guessing that metals alone are wetted gets 50. No nitride, silica or passivated face was among these. A search of twice the effort from another seed, on 25 random pairs of this sort, ended over 0.1 eV lower for 8 of 129 structures and as much higher for 1 (by at most 1.2 eV, or 11% of that one's binding against free atoms). It found 6 forms that the first hadn't, and missed 3. With a denser mesh (and a metal one layer thicker) or a wider sheet, the binding per atom of 12 clusters of four against free atoms moved by at most 0.09 eV (2%). Heaped less flat moved by at most 0.11 eV (10% of its mean size), but for one case whose new search missed the lowest heap, by 2.0 eV.", "doubts": ["Some of these results are doubtful; see the notes after them."], "note": "Its flat form's atoms differ in height by 1.2 Å, so that form isn't a level layer.", "energies_eV": {"heaped less flat, for the whole cluster (positive if flat is lower)": {"r²SCAN+rVV10": 0.13, "PBEsol": -0.14, "rev-vdW-DF2": 0.11}, "binding per atom, against lone adatoms": {"r²SCAN+rVV10": 0.61, "PBEsol": 0.54, "rev-vdW-DF2": 0.6}, "binding of the last atom, against a lone adatom": {"r²SCAN+rVV10": 1.08, "PBEsol": 1.19, "rev-vdW-DF2": 1.22}, "energy per atom over the bulk metal": {"r²SCAN+rVV10": 2.76, "PBEsol": 2.97, "rev-vdW-DF2": 2.73}, "binding per atom, against free atoms": {"r²SCAN+rVV10": 2.13, "PBEsol": 2.85, "rev-vdW-DF2": 2.44}}, "agreement_on_the_sign": {"heaped less flat, for the whole cluster (positive if flat is lower)": "the methods disagree", "binding per atom, against lone adatoms": "all 3 methods agree"}, "structures_in_r²SCAN+rVV10": {"surface_cell_ang": [[12.86, 0.0], [-2.05, 12.69]], "flat": {"shape": "planar", "raised_atoms": 0, "distances_between_neighbours_ang": [2.24, 2.26, 2.26], "each_atom's_nearest_in_the_slab_ang": ["H 2.61", "N 2.11", "N 2.06"], "heights_over_the_clean_slab's_highest_atom_but_H_ang": [2.04, 1.06, 0.87], "largest_move_of_a_slab_atom_but_H_ang": 0.45, "bader_charge_e": -0.02, "atoms'_Hirshfeld_moments_muB": [2.6, 2.1, 2.1], "moment_of_the_cell_muB": 7.0, "highest_filled_and_lowest_empty_level_on_the_mesh_from_the_vacuum_eV": [-3.0, -1.9], "binding_within_the_cluster_lifted_off_and_frozen_eV": 4.38, "binding_of_that_frozen_cluster_to_the_slab_eV": 2.02, "distance_to_its_periodic_image_ang": 10.9, "atoms_from_its_middle_ang": ["Co -1.03 0.38 0.72", "Co 0.19 -1.26 -0.26", "Co 0.84 0.88 -0.46"], "nearest_slab_atoms_ang": ["N 1.72 2.32 -1.65", "N -0.25 -3.13 -1.14", "H 2.71 2.37 -1.37", "H 0.38 -3.82 -0.73", "H -3.21 -0.25 -0.57", "H 1.33 3.25 -1.50", "H -1.22 -3.42 -0.97", "O 1.41 -1.95 -2.85", "Si 0.02 -2.78 -2.82", "Si 1.59 1.76 -3.30"]}, "heaped": {"shape": "planar", "raised_atoms": 1, "distances_between_neighbours_ang": [2.25, 2.27, 2.27], "each_atom's_nearest_in_the_slab_ang": ["N 1.99", "H 3.16, H 3.36, N 3.46, H 3.47", "N 2.04, N 2.12, H 2.26, H 2.30"], "heights_over_the_clean_slab's_highest_atom_but_H_ang": [1.11, 2.76, 0.65], "largest_move_of_a_slab_atom_but_H_ang": 0.55, "bader_charge_e": -0.05, "atoms'_Hirshfeld_moments_muB": [1.6, 1.8, 1.7], "moment_of_the_cell_muB": 5.0, "highest_filled_and_lowest_empty_level_on_the_mesh_from_the_vacuum_eV": [-2.43, -1.64], "binding_within_the_cluster_lifted_off_and_frozen_eV": 4.38, "binding_of_that_frozen_cluster_to_the_slab_eV": 1.89, "distance_to_its_periodic_image_ang": 10.8, "atoms_from_its_middle_ang": ["Co -0.45 1.17 -0.40", "Co -0.07 -0.34 1.25", "Co 0.52 -0.83 -0.86"], "nearest_slab_atoms_ang": ["N -1.39 2.66 -1.32", "N 2.48 -0.80 -1.45", "N -1.22 -1.65 -1.74", "H 2.67 -0.16 -0.67", "H -1.71 -0.82 -1.41", "H -2.39 2.41 -1.26", "H -1.25 3.47 -0.71", "H -1.48 -2.43 -1.13", "H 2.99 -1.66 -1.28", "Si 2.77 -0.13 -3.02", "Si -1.01 3.09 -2.97", "Si -1.18 -1.98 -3.42", "O 1.55 0.80 -3.52", "H 1.94 -3.74 -1.63"]}}, "lone_adatom": {"binding_against_the_free_atom_eV": {"r²SCAN+rVV10": 1.52, "PBEsol": 2.31, "rev-vdW-DF2": 1.84}, "in_r²SCAN+rVV10": {"each_atom's_nearest_in_the_slab_ang": ["N 1.92, N 1.93"], "heights_over_the_clean_slab's_highest_atom_but_H_ang": [0.07], "largest_move_of_a_slab_atom_but_H_ang": 0.41, "bader_charge_e": 0.11, "atoms'_Hirshfeld_moments_muB": [1.2], "moment_of_the_cell_muB": 1.0, "highest_filled_and_lowest_empty_level_on_the_mesh_from_the_vacuum_eV": [-2.47, -0.98]}}, "free_atom's_unpaired_electrons": {"r²SCAN+rVV10": 3.0, "PBEsol": 3.0, "rev-vdW-DF2": 3.0, "HSE06+D3(BJ)": 3.0}, "bulk_metal_cohesive_energy_eV": {"r²SCAN+rVV10": 4.89, "PBEsol": 5.82, "rev-vdW-DF2": 5.17}, "fcc_Co_over_the_hcp_that_is_the_reference_eV": {"r²SCAN+rVV10": -0.04, "PBEsol": 0.02, "rev-vdW-DF2": 0.02}, "clean_slab_in_r²SCAN+rVV10": {"band_edges_from_the_vacuum_on_a_2x2_mesh_through_Gamma_eV": [-5.94, -0.5]}, "other_runs": "Those of the lone adatom, the clean slab and the other references are in this pair's record of two atoms, and each smaller cluster's in its own.", "notes_on_the_results": {"doubts": ["Under the flat cluster of 2, a slab atom over 4.5 Å away moved by 1.1 Å, so its energy may include a change of the surface itself.", "Under the flat cluster, a slab atom over 4.5 Å away moved by 1.1 Å, so its energy may include a change of the surface itself.", "With 2 Co a reacted structure lies lower in r²SCAN+rVV10, so the intact ones that the energies use are only metastable."]}, "run_times": ["relaxations with a learned potential, and not DFT, 4 runs (123 atoms): 1 to 20 s each on one shared H100.", "search for a cluster's structures on the learned potential PET-MAD-S v1.6.0 (123 atoms): 915 s on 8 vCPUs (AMD EPYC).", "search for a cluster's structures on the learned potential PET-OMat-S v1.0.0 (123 atoms): 729 s on 8 vCPUs (Intel Xeon).", "r²SCAN+rVV10 points of a first look at a cluster, in the DFT code, 7 runs (123 atoms): 316 to 631 s each on 8 vCPUs (AMD EPYC 9755, Intel Xeon).", "r²SCAN+rVV10 points of a first look at a cluster (first steps chosen on PET-MAD-S v1.6.0, corrected to them), in the DFT code, 7 runs (123 atoms): 263 to 916 s each on 8 vCPUs (AMD EPYC, AMD EPYC 9755, Intel Xeon).", "r²SCAN+rVV10 points of a first look at a cluster (first steps chosen on PET-OMat-S v1.0.0, corrected to them), in the DFT code, 4 runs (123 atoms): 333 to 461 s each on 8 vCPUs (AMD EPYC, AMD EPYC 9755).", "r²SCAN+rVV10 points that relax a cluster (first steps chosen on PET-MAD-S v1.6.0, corrected to them), in the DFT code, 3 runs (123 atoms): 795 to 1,299 s each on 8 vCPUs (AMD EPYC, Intel Xeon).", "r²SCAN+rVV10 points that relax a cluster (first steps chosen on PET-OMat-S v1.0.0, corrected to them), in the DFT code, 2 runs (123 atoms): 763 to 889 s each on 8 vCPUs (AMD EPYC, Intel Xeon).", "r²SCAN+rVV10 points that relax a cluster, in the DFT code, 3 runs (123 atoms): 435 to 2,203 s each on 8 vCPUs (AMD EPYC, Intel Xeon).", "r²SCAN+rVV10 points that relax a cluster, with the search for lower states, in the DFT code, 2 runs (123 atoms): 831 to 2,459 s each on 16 vCPUs (AMD EPYC, Intel Xeon).", "r²SCAN+rVV10 points that relax a cluster, with the search for lower states (first steps chosen on PET-MAD-S v1.6.0, corrected to them), in the DFT code (123 atoms): 3,560 s on 16 vCPUs (Intel Xeon).", "r²SCAN+rVV10 points that relax a cluster, with the search for lower states (first steps chosen on PET-OMat-S v1.0.0, corrected to them), in the DFT code (123 atoms): 1,401 s on 16 vCPUs (Intel Xeon).", "PBEsol points that relax a cluster, with the search for lower states, in the DFT code, 2 runs (123 atoms): 479 to 958 s each on 16 vCPUs (AMD EPYC, Intel Xeon).", "rev-vdW-DF2 points that relax a cluster, with the search for lower states, in the DFT code, 2 runs (123 atoms): 622 to 1,243 s each on 16 vCPUs (AMD EPYC, Intel Xeon).", "r²SCAN+rVV10 single points of a cluster lifted off its slab, with the search for lower states, in the DFT code, 2 runs (3 atoms): 867 to 1,072 s each on 8 vCPUs (AMD EPYC 9755, Intel Xeon)."]}